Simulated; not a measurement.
{"formula": "YAu5", "space_group": "F-43m", "property": "plasma frequency and Fermi velocity", "method": {"name": "r²SCAN", "program": "The DFT code and BoltzTraP2 26.3.1", "known_error": "In our tests on 28 metals, its plasma frequencies missed the measured ones by 13% in the median and were mostly too high, most of all in the magnets Fe and FeSn, at 1.7 and 2.6 times the measured."}, "notes": ["BoltzTraP2 interpolated the bands from 413 irreducible k-points. The sums over the Fermi surface are at 300 K, without spin–orbit coupling. The plasma frequency is Drude's, unscreened. All electrons are taken to have one mean free path λ, which isn't calculated. Correlations that make electrons heavier are left out."], "structure": {"cell": {"a": 7.757}, "sites": [["Y", "4a", 0, 0, 0], ["Au", "4c", 0.25, 0.25, 0.25], ["Au", "16e", 0.6247, 0.6247, 0.6247]], "relaxed_in": "r²SCAN", "starting_structure": "a guess, made by putting other elements into a known structure and scaling its cell"}, "values": {"plasma_frequency_eV": 3.68, "rms_fermi_velocity_1e5_m_per_s": 4.71, "resistivity_times_mean_free_path_1e-16_ohm_m2": 19.3}, "ground_state": {"method": "r²SCAN", "program": "dft", "energy_above_hull_meV_per_atom": 50, "magnetic_order": "none"}, "notes_on_the_results": {"notes": ["On their own k-mesh, these sums have 0.45 states per eV and atom at the Fermi level."]}, "run_times": {"this_property": ["r²SCAN single point with band energies, 6 runs (6 atoms, 7×7×7 k-mesh): from 9 s (bands at 35 k-points) to 37 s (bands at 320 k-points) on 4 vCPUs (AMD EPYC), summing to 2.4 min.", "r²SCAN single point with band energies (6 atoms, 7×7×7 k-mesh, bands at 413 k-points): 12 s on 16 vCPUs (AMD EPYC).", "BoltzTraP2, band interpolation and Boltzmann transport, 4 runs (6 atoms, 3 bands): from 8 s (35 irreducible k-points) to 14 s (413 irreducible k-points) on 4 vCPUs (AMD EPYC), summing to 41 s.", "Together these used 15 vCPU-minutes."]}}